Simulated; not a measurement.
{"property": "nucleation of a metal on a surface: a small cluster", "metal": "Pt", "atoms": 3, "substrate": "bare Si(100), with buckled dimers (p(2×2))", "series": ["Pt clusters on bare Si(100), with buckled dimers (p(2×2)), by the number of atoms", "Clusters of 3 atoms on bare Si(100), with buckled dimers (p(2×2)), by the metal", "Clusters of 3 Pt atoms, by the substrate"], "slab": "The slab was cut from the bulk crystal, with 7 atomic layers and an H-capped back. The lowest 2 layers and their H are held. Its cell has 72 atoms. The p(2×2) buckling stands in for the real face's closely related c(4×2).", "method": "Plane-wave PAW DFT, with a dipole correction, a 2×2 k-mesh shifted off Γ and 0.03 eV of Gaussian smearing, from which the energies are extrapolated to none. r²SCAN+rVV10 (cutoff 570 eV) chose the structures. PBEsol (510 eV) and rev-vdW-DF2 (510 eV) relaxed those again wherever they give a value, with no wider search. All are on r²SCAN+rVV10's lattice. In the DFT code each final energy had a search for lower electronic states with collinear spins, which doesn't try every magnetic order. There is no spin–orbit, zero-point or thermal term, and no vibrations were calculated. The free atom is in each method's lowest state, which needn't be the real atom's.", "search": "The learned potentials PET-MAD-S v1.6.0 and PET-OMat-S v1.0.0 (with D3) and a third one relaxed 594 random, grown and altered starts, some of them as deep as the lone adatom, and any that split or came within 4.3 Å of its periodic image was dropped. r²SCAN+rVV10 at 450 eV on a 1×1 k-mesh shifted off Γ began to relax 17 of their low structures, and went on with 6, of which 2 had the full settings. A potential also chose some of the relaxations' steps, but every structure here ends on DFT's own forces (at most 0.06 eV/Å, or 0.08 in the other relaxed methods). The lone adatom was relaxed from a structure that another search had found.", "definitions": "On the learned potentials most of this metal's clusters break bonds of this surface, so flat and heaped ones aren't compared. The energies are of the lowest structure that was met by relaxing clusters onto the surface, and include any reaction, so the binding against free atoms is only a lower bound. A positive binding is a gain.", "known_errors": "This method missed our own marks against measurements. In r²SCAN+rVV10, dimers' binding on metals had a median error of 47% (0.09 eV; always guessing the measured median gives 34%), too strong in 6 of 14, with the right sign in 10 of 11 changes over 0.1 eV. Lone atoms' binding, nearly all on metals, had a median error of 26% (0.53 eV; always guessing the measured median gives 15%), too strong in 21 of 26, with the right sign in 48 of 62 changes over 0.1 eV. Whether the flat cluster of six is the lower gave the observed wetting in 50 of 59 pairs, and wrongly said 'wets' in 9 and 'does not wet' in 0, while guessing that metals alone are wetted gets 50. No nitride, silica or passivated face was among these. A search of twice the effort from another seed, on 5 random pairs of this sort, ended over 0.1 eV lower for 3 of 10 structures and as much higher for 1 (by at most 0.6 eV, or 4% of that one's binding against free atoms).", "doubts": ["Some of these results are doubtful; see the notes after them."], "energies_eV": {"binding per atom, against lone adatoms": {"r²SCAN+rVV10": -0.38, "PBEsol": -0.41}, "energy per atom over the bulk metal": {"r²SCAN+rVV10": -0.48, "PBEsol": -0.68}, "binding per atom, against free atoms": {"r²SCAN+rVV10": 6.59, "PBEsol": 7.1}}, "agreement_on_the_sign": {"binding per atom, against lone adatoms": "all 2 methods agree"}, "structures_in_r²SCAN+rVV10": {"surface_cell_ang": [[10.87, 0.0], [0.0, 10.87]], "lowest": {"shape": "planar", "distances_between_neighbours_ang": [2.69, 2.87], "each_atom's_nearest_in_the_slab_ang": ["Si 2.33, Si 2.39, Si 2.48, Si 2.48, Si 2.57", "Si 2.39, Si 2.40, Si 2.42, Si 2.44, Si 2.47, Si 2.54", "Si 2.39, Si 2.41, Si 2.48, Si 2.54, Si 2.59, Si 2.67"], "heights_over_the_clean_slab's_highest_atom_but_H_ang": [-2.68, -2.22, -1.87], "slab_bonds_parted": {"Si–Si": 5}, "largest_move_of_a_slab_atom_but_H_ang": 2.7, "atoms'_Hirshfeld_moments_muB": [0.0, 0.0, 0.0], "moment_of_the_cell_muB": 0.0, "highest_filled_and_lowest_empty_level_on_the_mesh_from_the_vacuum_eV": [-5.03, -4.61], "binding_within_the_cluster_lifted_off_and_frozen_eV": 4.67, "binding_of_that_frozen_cluster_to_the_slab_eV": 15.11, "distance_to_its_periodic_image_ang": 6.3, "atoms_from_its_middle_ang": ["Pt 0.27 -0.82 -0.42", "Pt -2.46 -0.07 0.04", "Pt 2.19 0.89 0.38"], "nearest_slab_atoms_ang": ["Si -0.82 -2.05 -2.07", "Si 3.81 2.57 -0.10", "Si -2.13 2.23 -0.52", "Si 1.73 0.35 -1.92", "Si -3.50 0.70 -1.98", "Si -3.39 -2.15 0.84", "Si -1.37 -1.13 1.95", "Si -0.48 1.09 0.96", "Si 1.74 3.19 1.20", "Si 2.17 -1.74 0.88", "Si -4.87 -0.70 -0.43", "Si 4.61 0.50 1.06", "Si 0.13 -2.73 1.29", "Si 1.36 1.35 2.80", "Si 3.09 -0.38 2.60"]}}, "lone_adatom": {"binding_against_the_free_atom_eV": {"r²SCAN+rVV10": 6.98, "PBEsol": 7.51, "rev-vdW-DF2": 6.57}, "in_r²SCAN+rVV10": {"each_atom's_nearest_in_the_slab_ang": ["Si 2.32, Si 2.36, Si 2.44, Si 2.50, Si 2.59, Si 2.59"], "heights_over_the_clean_slab's_highest_atom_but_H_ang": [-2.04], "slab_bonds_parted": {"Si–Si": 1}, "largest_move_of_a_slab_atom_but_H_ang": 0.93, "atoms'_Hirshfeld_moments_muB": [0.0], "moment_of_the_cell_muB": 0.0, "highest_filled_and_lowest_empty_level_on_the_mesh_from_the_vacuum_eV": [-5.24, -4.49]}}, "free_atom's_unpaired_electrons": {"r²SCAN+rVV10": 2.0, "PBEsol": 2.0, "rev-vdW-DF2": 2.0, "HSE06+D3(BJ)": 2.0}, "bulk_metal_cohesive_energy_eV": {"r²SCAN+rVV10": 6.11, "PBEsol": 6.41, "rev-vdW-DF2": 5.9}, "clean_slab_in_r²SCAN+rVV10": {"band_edges_from_the_vacuum_on_a_2x2_mesh_through_Gamma_eV": [-5.36, -4.98]}, "other_runs": "Those of the lone adatom, the clean slab and the other references are in this pair's record of two atoms, and each smaller cluster's in its own.", "notes_on_the_results": {"doubts": ["The lone adatom lies 2.0 Å below the slab's highest atom but H, and so in the surface or a hollow of it.", "An atom of the lowest cluster of 2 lies 2.7 Å below the slab's highest atom but H, and so in the surface or a hollow of it.", "An atom of the lowest cluster lies 2.7 Å below the slab's highest atom but H, and so in the surface or a hollow of it.", "The cluster that the energies use lies wholly beneath the slab's top layer, so they say nothing of how the metal binds to this surface or wets it.", "No energy in rev-vdW-DF2 is given that would use r²SCAN+rVV10's lowest cluster of 3. ", "On the learned potentials, bonds of the slab parted under 66% of the clusters of four that were let down on it. Such structures are many, so a lower one may well have been missed, for the lone adatom too.", "The program questioned the state or energy of the lone adatom in HSE06+D3(BJ) (dispersion_reference_change), the lowest cluster of 2 in HSE06+D3(BJ) (dispersion_reference_change), the free atom in PBEsol (fractionally_occupied_shell), the free atom in rev-vdW-DF2 (fractionally_occupied_shell) and the clean slab in HSE06+D3(BJ) (dispersion_reference_change)."]}, "run_times": ["relaxations with a learned potential, and not DFT, 2 runs (75 atoms): 13 to 18 s each on one shared H100.", "search for a cluster's structures on the learned potential PET-MAD-S v1.6.0 (75 atoms): 872 s on 8 vCPUs (AMD EPYC).", "search for a cluster's structures on the learned potential PET-OMat-S v1.0.0 (75 atoms): 633 s on 8 vCPUs (AMD EPYC).", "r²SCAN+rVV10 points of a first look at a cluster, in the DFT code, 5 runs (75 atoms): 87 to 163 s each on 8 vCPUs (AMD EPYC 9755, Intel Xeon).", "r²SCAN+rVV10 points of a first look at a cluster (first steps chosen on PET-MAD-S v1.6.0, corrected to them), in the DFT code (75 atoms): 168 s on 8 vCPUs (Intel Xeon).", "r²SCAN+rVV10 points of a first look at a cluster (first steps chosen on PET-OMat-S v1.0.0, corrected to them), in the DFT code, 3 runs (75 atoms): 231 to 245 s each on 8 vCPUs (Intel Xeon).", "r²SCAN+rVV10 points that relax a cluster, in the DFT code (75 atoms): 46 s on 8 vCPUs (Intel Xeon).", "r²SCAN+rVV10 points that relax a cluster (first steps chosen on PET-MAD-S v1.6.0, corrected to them), in the DFT code (75 atoms): 376 s on 8 vCPUs (AMD EPYC 9755).", "r²SCAN+rVV10 points that relax a cluster, with the search for lower states, in the DFT code (75 atoms): 250 s on 16 vCPUs (AMD EPYC).", "search for a cluster's structures at the lone adatom's depth, on the learned potential PET-MAD-S v1.6.0, 2 runs (75 atoms): 84 to 86 s each on 16 vCPUs (AMD EPYC).", "search for a cluster's structures at the lone adatom's depth, on the learned potential PET-OMat-S v1.0.0, 2 runs (75 atoms): 68 to 92 s each on 16 vCPUs (AMD EPYC).", "r²SCAN+rVV10 points of a first look at a cluster (first steps chosen on PET-MAD-S v1.6.0, corrected to them), in the DFT code, 4 runs (75 atoms): 18 to 29 s each on one H100.", "r²SCAN+rVV10 points of a first look at a cluster (first steps chosen on PET-OMat-S v1.0.0, corrected to them), in the DFT code, 4 runs (75 atoms): 17 to 34 s each on one H100.", "r²SCAN+rVV10 points that relax a cluster (first steps chosen on PET-MAD-S v1.6.0, corrected to them), in the DFT code, 2 runs (75 atoms): 17 s each on one H100.", "r²SCAN+rVV10 points that relax a cluster (first steps chosen on PET-OMat-S v1.0.0, corrected to them), in the DFT code, 2 runs (75 atoms): 16 to 23 s each on one H100.", "r²SCAN+rVV10 points that relax a cluster, with the search for lower states (first steps chosen on PET-MAD-S v1.6.0, corrected to them), in the DFT code (75 atoms): 33 s on one H100.", "PBEsol points that relax a cluster, with the search for lower states (first steps chosen on PET-MAD-S v1.6.0, corrected to them), in the DFT code (75 atoms): 20 s on one H100.", "rev-vdW-DF2 points that relax a cluster, with the search for lower states (first steps chosen on PET-MAD-S v1.6.0, corrected to them), in the DFT code (75 atoms): 25 s on one H100.", "r²SCAN+rVV10 single points of a cluster lifted off its slab, with the search for lower states, in the DFT code (3 atoms): 35 s on one H100."]}